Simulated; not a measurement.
{"subject": "Diffusion of S in place of Si, with one Si vacancy, along the coincidence interface of tetragonal WSi2(110) with Ti-terminated TiN(111)", "series": ["Vacancies, alone or with a guest, diffusing along the coincidence interface of tetragonal WSi2(110) with Ti-terminated TiN(111), in which the moving element changes", "Diffusion of S in place of Si, with one Si vacancy, along interfaces of WSi2 (C11b), in which the liner or cap changes"], "method": "Plane-wave PAW r²SCAN in our DFT code, at a cutoff of 510 eV, with no spin–orbit coupling, zero-point energy, tunnelling or entropy. The periodic cell has 135 sites and one defect, 9.0 Å from its images. Its size is fixed, as are the atoms at its second interface, 13.6 Å away through the WSi2 and 9.6 Å on the other side. The perfect crystal's cell has 81 sites, and meshes that are about as dense. The perfect crystal's lowest form was also relaxed in r²SCAN in a cell of 432 sites. That changes its lowest energy by -0.25 eV in r²SCAN, -0.20 eV in PBEsol and -0.20 eV in RPBE, and the segregation energies count from there. The perfect crystal's barriers are still the smaller cell's. A learned potential proposed the defect's forms and the hops between them, some of several atoms at once, from 4.5 Å into the WSi2, where heights are negative, to 1.0 Å beyond the interface. The guest wasn't tried on the sites of the TiN or inside that, where it may lie lower. An optimiser of ours then relaxed on r²SCAN's forces the forms that might be lowest, and the forms and saddles of the lowest routes, aiming at 0.03 eV/Å, on 6 k-points and with a Gaussian smearing of 0.25 eV. Those runs had no spin. It passed by those of the host's hops that the potential, corrected by the case's DFT results, put about 0.3 eV or more under their route's top. Hops in which atoms pass from site to site in a ring round the cell, or that take an antisite about half its width from the rest of the defect, were left out. Each relaxed hop was traced from end to end, in steps that move no atom by more than about 1 Å, so a short one may have no points but its ends and its top. No frequencies were calculated. Each energy is a single point on 35 k-points, with a search for lower electronic states, extrapolated from a smearing of 0.15 eV. There the program solves a few k-points and interpolates to the rest, and the search's trials take a coarser mesh. The other methods are such single points on r²SCAN's deciding structures, on 35 k-points, scaled to their own volume of WSi2: PBEsol (480 eV, lengths × 0.9988) and RPBE (480 eV, lengths × 1.011). Lengths, charges and moments are r²SCAN's. A route is a chain of hops that carries S on without end, at least partly along the named direction, and its migration barrier is its highest point over that defect's lowest form. A guest and its vacancy or extra atom travel together, within about half the cell's width, so routes on which they part are left out. Of the host's atoms only Si was sent from site to site, so forms and routes with antisites weren't sought, though any that turned up count. They could raise or lower the barrier. Each migration barrier counts from the lowest state in its own cell, so where the interface binds the mover it can have a higher one than the crystal and still carry more.", "known_errors": "In random cases without a gap, a second search, twice as hard and on another potential, changed the easiest direction's value by 0.03 eV on average (2% of the mean value), and by over 0.1 eV in 4 of 32, and the other direction's by 0.02 eV on average (1% of the mean value), and by over 0.1 eV in 3 of 32. In tests, mostly of metals' grain boundaries, a new search in a cell of about twice the area changed the easiest direction's value by 0.15 eV on average (8% of the mean value), and by over 0.1 eV in 7 of 12, and the other direction's by 0.13 eV on average (6% of the mean value), and by over 0.1 eV in 3 of 11. One ordered boundary or interface at 0 K isn't a real one, which is more disordered and has many routes. In MoSi2 and WSi2 a defect's energy can converge slowly with the cell's size. So a weak binding's sign may differ at a lower coverage. ", "lab_check": "This sort missed its lab check, of activation energies along wires' interfaces. Differences between liners or caps were off by 0.39 eV, or 128% of their measured size. Real liners and caps are often amorphous, and ours are crystals.", "clean_interface": {"method": "r²SCAN", "surface_cells_of_wire_and_partner": [4, 9], "angle_between_their_shortest_lattice_vectors_deg": 0.2, "wire_strain_percent": 0, "partner_principal_strains_percent": [1.2, 0.4], "wire_thickness_A": 13.6, "partner_thickness_A": 9.6, "wire_atoms_in_a_full_layer": 12, "wire_atoms_added_at_the_interface": 0, "wires_outer_layers": [{"atoms": 12, "spacing_from_the_partners_first_layer_A": 2.34}], "pairs_across_the_interface": {"Si-N": {"shortest_A": 3.49}, "Si-Ti": {"shortest_A": 2.46, "within_3.25_A": {"pairs_per_nm2": 19.7, "mean_A": 2.66}}, "W-N": {"shortest_A": 3.62}, "W-Ti": {"shortest_A": 2.55, "within_3.86_A": {"pairs_per_nm2": 26.8, "mean_A": 3.32}}}, "work_of_separation_J_m2": 4.49, "work_of_parting_one_layer_within_the_wire_J_m2": 4.3, "found_by": "learned potentials' searches over translations and the number of the wire's formula units, with the lowest forms relaxed in r²SCAN. The orientation and termination were chosen, and the interface was kept sharp."}, "in_the_perfect_crystal": [{"defect": "S in place of Si, with one Si vacancy", "searched": {"PET-MAD": {"starts": 42, "forms": 12, "paths": 23}, "r²SCAN": {"forms": 3, "paths": 2, "further_tops_looked_at": 1}}, "forms": [{"form": "A", "S": {"neighbours_A": {"W": [2.46, 2.46, 2.47, 2.47]}, "next_atom_beyond_those_A": 2.88, "Voronoi_volume_A3": 15.8, "from_the_nearest_Si_site_A": 0.39, "Bader_charge_e": -0.94}, "emptiest_Si_site_before_it_was_emptied": {"neighbours_A": {"Si": [2.58, 2.63, 2.63, 2.63, 2.63, 3.21, 3.21, 3.21, 3.21], "W": [2.61, 2.61, 2.61, 2.61, 2.61]}, "next_atom_beyond_those_A": 4.12, "Voronoi_volume_A3": 13.4}, "nearest_atom_to_that_site_now_A": 2.19, "S_to_that_A": 2.19, "over_the_lowest_form_eV": {"r²SCAN": 0.0}}, {"form": "B", "S": {"neighbours_A": {"W": [2.43, 2.58, 2.58, 2.58, 2.86], "Si": [2.65, 2.66, 2.7, 2.86, 3.03, 3.03]}, "next_atom_beyond_those_A": 3.38, "Voronoi_volume_A3": 15.2, "from_the_nearest_Si_site_A": 0.24, "Bader_charge_e": -0.89}, "emptiest_Si_site_before_it_was_emptied": {"neighbours_A": {"Si": [2.58, 2.63, 2.63, 2.63, 2.63, 3.21, 3.21, 3.21, 3.21], "W": [2.61, 2.61, 2.61, 2.61, 2.61]}, "next_atom_beyond_those_A": 4.12, "Voronoi_volume_A3": 13.4}, "nearest_atom_to_that_site_now_A": 2.41, "S_to_that_A": 2.41, "over_the_lowest_form_eV": {"r²SCAN": 0.41}}, {"form": "C", "S": {"neighbours_A": {"W": [2.52, 2.52, 2.56, 2.56, 2.66], "Si": [2.61, 2.68, 2.68, 2.76, 2.76]}, "next_atom_beyond_those_A": 3.23, "Voronoi_volume_A3": 13.8, "from_the_nearest_Si_site_A": 0.09, "Bader_charge_e": -0.95}, "emptiest_Si_site_before_it_was_emptied": {"neighbours_A": {"Si": [2.58, 2.63, 2.63, 2.63, 2.63, 3.21, 3.21, 3.21, 3.21], "W": [2.61, 2.61, 2.61, 2.61, 2.61]}, "next_atom_beyond_those_A": 4.12, "Voronoi_volume_A3": 13.4}, "nearest_atom_to_that_site_now_A": 2.43, "S_to_that_A": 3.16, "over_the_lowest_form_eV": {"r²SCAN": 0.57}}], "main_hops": [{"hop": 1, "between_forms": ["B", "B"], "atoms_that_move_A": [["S", 2.19]], "S_at_the_top": {"neighbours_A": {"W": [2.32, 2.37, 2.64], "Si": [2.38, 2.43]}, "next_atom_beyond_those_A": 2.99, "Voronoi_volume_A3": 16.4, "Bader_charge_e": -0.98}, "top_over_its_two_ends_eV": {"r²SCAN": [0.75, 0.75]}, "top_over_the_lowest_form_eV": {"r²SCAN": 1.16}}, {"hop": 2, "between_forms": ["B", "C"], "atoms_that_move_A": [["Si", 2.45]], "Si_at_the_top": {"neighbours_A": {"Si": [2.35, 2.37], "W": [2.38, 2.4]}, "next_atom_beyond_those_A": 2.83, "Voronoi_volume_A3": 16.4, "Bader_charge_e": 0.05}, "top_over_its_two_ends_eV": {"r²SCAN": [0.87, 0.71]}, "top_over_the_lowest_form_eV": {"r²SCAN": 1.28}}], "lowest_route_in_any_direction": {"hops_in_a_repeat": 10, "repeat_A": 4.54, "highest_hop": 2, "migration_barrier_eV": {"r²SCAN": 1.28, "PBEsol": 1.22, "RPBE": 1.17}}}], "at_the_interface": [{"defect": "S in place of Si, with one Si vacancy", "searched": {"PET-MAD": {"starts": 178, "forms": 125, "paths": 299}, "r²SCAN": {"forms": 26, "paths": 18, "further_tops_looked_at": 18}}, "forms": [{"form": "A", "S": {"height_A": -0.57, "neighbours_A": {"Ti": [2.36, 2.46, 2.47], "W": [2.39, 2.39]}, "next_atom_beyond_those_A": 3.07, "Voronoi_volume_A3": 16.2, "from_the_nearest_Si_site_A": 1.02, "Bader_charge_e": -1.23}, "emptiest_Si_site_before_it_was_emptied": {"height_A": -1.39, "neighbours_A": {"Ti": [2.46], "W": [2.46, 2.59, 2.64, 2.64], "Si": [2.47, 2.56, 2.56, 2.58, 3.05, 3.05]}, "next_atom_beyond_those_A": 3.96, "Voronoi_volume_A3": 13.0}, "nearest_atom_to_that_site_now_A": 1.85, "S_to_that_A": 1.85, "over_the_lowest_form_eV": {"r²SCAN": 0.0}}, {"form": "B", "S": {"height_A": -0.61, "neighbours_A": {"Ti": [2.34, 2.49, 2.5], "W": [2.37, 2.38]}, "next_atom_beyond_those_A": 2.95, "Voronoi_volume_A3": 16.2, "from_the_nearest_Si_site_A": 1.09, "Bader_charge_e": -1.18}, "emptiest_Si_site_before_it_was_emptied": {"height_A": -1.37, "neighbours_A": {"Ti": [2.47], "Si": [2.48, 2.6, 2.6, 2.6, 3.06, 3.06], "W": [2.48, 2.57, 2.62, 2.62]}, "next_atom_beyond_those_A": 3.95, "Voronoi_volume_A3": 13.2}, "nearest_atom_to_that_site_now_A": 1.78, "S_to_that_A": 1.78, "over_the_lowest_form_eV": {"r²SCAN": 0.28}}, {"form": "C", "S": {"height_A": -1.07, "neighbours_A": {"W": [2.5, 2.54, 2.59, 2.65], "Ti": [2.61, 2.67], "Si": [2.66, 2.67, 2.78, 2.8]}, "next_atom_beyond_those_A": 3.28, "Voronoi_volume_A3": 14.1, "from_the_nearest_Si_site_A": 0.07, "Bader_charge_e": -1.09}, "emptiest_Si_site_before_it_was_emptied": {"height_A": -3.39, "neighbours_A": {"W": [2.58, 2.59, 2.61, 2.61, 2.65], "Si": [2.58, 2.62, 2.62, 2.65, 2.68, 3.24, 3.24, 3.3, 3.3]}, "next_atom_beyond_those_A": 4.08, "Voronoi_volume_A3": 13.6}, "nearest_atom_to_that_site_now_A": 2.46, "S_to_that_A": 4.19, "over_the_lowest_form_eV": {"r²SCAN": 2.69}}, {"form": "D", "S": {"height_A": -0.98, "neighbours_A": {"W": [2.55, 2.56, 2.65, 2.74], "Ti": [2.59, 2.6], "Si": [2.68, 2.74, 2.74, 2.88]}, "next_atom_beyond_those_A": 3.3, "Voronoi_volume_A3": 14.5, "from_the_nearest_Si_site_A": 0.09, "Bader_charge_e": -1.1}, "emptiest_Si_site_before_it_was_emptied": {"height_A": -3.43, "neighbours_A": {"W": [2.57, 2.6, 2.61, 2.63, 2.63], "Si": [2.6, 2.62, 2.63, 2.63, 2.69, 3.05, 3.23, 3.23, 3.25]}, "next_atom_beyond_those_A": 4.03, "Voronoi_volume_A3": 13.5}, "nearest_atom_to_that_site_now_A": 2.46, "S_to_that_A": 4.21, "over_the_lowest_form_eV": {"r²SCAN": 2.87}}, {"form": "E", "S": {"height_A": -1.0, "neighbours_A": {"W": [2.55, 2.55, 2.58, 2.73], "Ti": [2.59, 2.59], "Si": [2.68, 2.74, 2.74, 2.92]}, "next_atom_beyond_those_A": 3.31, "Voronoi_volume_A3": 14.4, "from_the_nearest_Si_site_A": 0.07, "Bader_charge_e": -1.1}, "emptiest_Si_site_before_it_was_emptied": {"height_A": -3.39, "neighbours_A": {"W": [2.58, 2.59, 2.61, 2.61, 2.65], "Si": [2.58, 2.62, 2.62, 2.65, 2.68, 3.24, 3.24, 3.3, 3.3]}, "next_atom_beyond_those_A": 4.08, "Voronoi_volume_A3": 13.6}, "nearest_atom_to_that_site_now_A": 2.43, "S_to_that_A": 4.61, "over_the_lowest_form_eV": {"r²SCAN": 2.91}}], "main_hops": [{"hop": 1, "between_forms": ["B", "C"], "atoms_that_move_A": [["Si", 2.45], ["Si", 2.4], ["S", 1.04]], "S_at_the_top": {"height_A": -1.04, "neighbours_A": {"W": [2.49, 2.5, 2.55, 2.73], "Ti": [2.62, 2.64], "Si": [2.69, 2.73, 2.8, 2.81]}, "next_atom_beyond_those_A": 3.27, "Voronoi_volume_A3": 14.1, "Bader_charge_e": -1.1}, "top_over_its_two_ends_eV": {"r²SCAN": [3.02, 0.61]}, "top_over_the_lowest_form_eV": {"r²SCAN": 3.3}}, {"hop": 2, "between_forms": ["D", "E"], "atoms_that_move_A": [["Si", 2.37]], "Si_at_the_top": {"height_A": -3.05, "neighbours_A": {"W": [2.37, 2.38], "Si": [2.44, 2.46]}, "next_atom_beyond_those_A": 2.84, "Voronoi_volume_A3": 16.5, "Bader_charge_e": 0.08}, "top_over_its_two_ends_eV": {"r²SCAN": [0.67, 0.63]}, "top_over_the_lowest_form_eV": {"r²SCAN": 3.54}}], "lowest_route_along_[-111]": {"hops_in_a_repeat": 20, "repeat_A": {"[-111]": 4.57, "the normal to [-111]": 7.85}, "highest_hop": 2, "migration_barrier_eV": {"r²SCAN": 3.54, "PBEsol": 3.24, "RPBE": 3.21}}, "lowest_route_along_the_normal_to_[-111]": {"hops_in_a_repeat": 20, "repeat_A": {"[-111]": 4.57, "the normal to [-111]": 7.85}, "highest_hop": 2, "migration_barrier_eV": {"r²SCAN": 3.54, "PBEsol": 3.24, "RPBE": 3.21}}}], "result": {"in the perfect crystal": {"migration_barrier_eV": {"r²SCAN": 1.28, "PBEsol": 1.22, "RPBE": 1.17}}, "along [-111]": {"migration_barrier_eV": {"r²SCAN": 3.54, "PBEsol": 3.24, "RPBE": 3.21}}, "along the normal to [-111]": {"migration_barrier_eV": {"r²SCAN": 3.54, "PBEsol": 3.24, "RPBE": 3.21}}, "segregation_energy_eV_negative_if_bound": {"r²SCAN": -2.02, "PBEsol": -1.77, "RPBE": -1.85}, "easiest_top_over_the_lowest_state_in_the_perfect_crystal_eV": {"r²SCAN": 1.52, "PBEsol": 1.47, "RPBE": 1.36}, "easiest_direction_less_the_perfect_crystal_eV": {"r²SCAN": 2.26, "PBEsol": 2.02, "RPBE": 2.04}, "agreement": "The methods agree on the sign. In r²SCAN, PBEsol and RPBE the migration barrier is higher along the interface. They span 0.24 eV, or 11% of the largest.", "with_the_segregation_energy_counted": {"about": "That difference plus the segregation energy is the change in the activation energy of the flux that this defect carries, while it's dilute and in equilibrium with the perfect crystal. A strongly bound one soon fills its sites, and then gains less. Another defect may carry more.", "easiest_direction_less_the_perfect_crystal_eV": {"r²SCAN": 0.24, "PBEsol": 0.24, "RPBE": 0.2}, "agreement": "The methods agree on the sign. In r²SCAN, PBEsol and RPBE that flux has a higher activation energy along the interface. They span 0.04 eV, or 17% of the largest."}, "second_code": "On the same structures and the relaxations' k-points, r²SCAN gives the easiest route a migration barrier of 3.52 eV in our DFT code and 3.53 eV in VASP, 0% apart.", "log10_rates": {"about": "The common logarithm of (kT/h) exp(−E/kT), per second, with that migration barrier as E. The prefactor is assumed, and entropies and correlation are left out, so it may be off by a few powers of ten. It's for a defect that is already there.", "at_100_C": {"easiest direction": {"r²SCAN": -34.9, "PBEsol": -30.9, "RPBE": -30.5, "spread": 4.4}, "perfect crystal": {"r²SCAN": -4.4, "PBEsol": -3.6, "RPBE": -2.9, "spread": 1.5}}, "at_400_C": {"easiest direction": {"r²SCAN": -13.4, "PBEsol": -11.1, "RPBE": -10.9, "spread": 2.5}, "perfect crystal": {"r²SCAN": 3.6, "PBEsol": 4.0, "RPBE": 4.4, "spread": 0.8}}}}, "structures": {"of": "S in place of Si, with one Si vacancy, at the interface, relaxed in r²SCAN", "cell_A": [[9.0291, 0.0, 0.0], [4.4596, 7.8509, 0.0], [1.1133, 0.648, 23.2139]], "interface_at_z_A": 11.61, "symbols": "W W W W N N N N N N N N N Ti Ti Ti Ti Ti Ti Ti Ti Ti Si Si Si Si Si Si Si Si W W W W W W W W W W W W W W W W W W W W Ti Ti Ti Ti Ti Ti Ti Ti Ti N N N N N N N N N Ti Ti Ti Ti Ti Ti Ti Ti Ti N N N N N N N N N Ti Ti Ti Ti Ti Ti Ti Ti Ti Si Si Si Si Si Si Si Si Si Si Si Si Si Si Si Si Si Si Si Si Si Si Si Si Si Si Si Si Si Si Si Si Si Si Si Si Si Si S", "lowest_form_A": [[2.15, 1.26, 22.36], [6.65, 1.26, 22.34], [4.37, 5.17, 22.34], [8.89, 5.18, 22.28], [10.4, 6.06, 18.76], [7.42, 0.82, 18.83], [8.9, 3.42, 18.77], [4.37, 6.05, 18.83], [1.39, 0.82, 18.82], [2.88, 3.44, 18.83], [7.36, 6.06, 18.77], [4.41, 0.82, 18.83], [5.9, 3.44, 18.82], [8.89, 5.18, 19.73], [10.36, 7.77, 19.97], [7.42, 2.59, 19.98], [11.87, 5.18, 19.97], [13.38, 7.79, 20.06], [10.4, 2.57, 19.94], [5.91, 5.18, 19.98], [7.37, 7.78, 19.94], [4.42, 2.57, 20.03], [4.37, 2.55, 22.5], [11.16, 3.83, 22.22], [8.94, 2.5, 22.19], [6.61, 3.85, 22.22], [6.58, 6.55, 22.19], [13.4, 7.81, 22.52], [11.2, 6.52, 22.19], [8.84, 7.82, 22.22], [6.62, 6.5, 1.34], [11.12, 6.49, 1.38], [4.4, 2.58, 1.38], [8.9, 2.58, 1.34], [7.74, 4.55, 3.62], [3.23, 4.55, 3.63], [5.51, 0.62, 3.62], [1.0, 0.63, 3.64], [8.86, 2.6, 5.89], [4.35, 2.6, 5.89], [11.11, 6.52, 5.89], [6.58, 6.51, 5.89], [0.99, 0.66, 8.12], [5.45, 0.64, 8.11], [3.2, 4.58, 8.18], [7.7, 4.55, 8.14], [6.67, 6.48, 10.42], [11.03, 6.54, 10.38], [4.22, 2.7, 10.46], [8.84, 2.66, 10.4], [4.43, 2.55, 13.0], [5.88, 5.18, 12.74], [7.38, 7.82, 12.74], [7.41, 2.56, 12.75], [8.93, 5.16, 12.7], [10.42, 7.8, 12.78], [10.48, 2.57, 12.73], [11.94, 5.14, 12.77], [13.47, 7.77, 12.63], [5.96, 1.67, 13.95], [7.41, 4.31, 13.87], [8.9, 6.92, 13.88], [8.95, 1.67, 13.89], [10.43, 4.3, 13.9], [11.94, 6.92, 13.89], [2.91, 1.68, 13.96], [4.41, 4.32, 13.96], [5.91, 6.91, 13.91], [4.43, 0.78, 15.16], [5.94, 3.44, 15.16], [7.42, 6.04, 15.06], [7.45, 0.81, 15.12], [8.93, 3.44, 15.06], [10.41, 6.04, 15.07], [1.43, 0.81, 15.11], [2.88, 3.44, 15.14], [4.39, 6.04, 15.12], [10.41, 7.79, 16.36], [7.43, 2.54, 16.36], [8.91, 5.17, 16.32], [13.4, 7.79, 16.36], [10.42, 2.54, 16.36], [11.93, 5.19, 16.36], [7.37, 7.79, 16.36], [4.41, 2.56, 16.4], [5.89, 5.19, 16.36], [8.89, 6.94, 17.56], [5.91, 1.69, 17.66], [7.38, 4.29, 17.56], [11.89, 6.92, 17.61], [8.93, 1.69, 17.6], [10.43, 4.3, 17.56], [5.88, 6.92, 17.6], [2.91, 1.69, 17.64], [4.39, 4.3, 17.66], [8.86, 7.81, 1.34], [2.12, 1.26, 1.4], [13.4, 7.82, 1.41], [6.65, 1.27, 1.34], [6.64, 3.89, 1.3], [4.37, 5.19, 1.35], [11.15, 3.89, 1.34], [8.88, 5.19, 1.3], [9.99, 5.86, 3.64], [7.72, 7.16, 3.63], [5.49, 5.86, 3.63], [12.23, 7.16, 3.64], [7.77, 1.94, 3.63], [5.49, 3.24, 3.65], [3.26, 1.94, 3.66], [10.0, 3.24, 3.62], [11.13, 3.91, 5.91], [8.84, 5.2, 5.89], [6.6, 3.9, 5.91], [4.33, 5.21, 5.93], [13.35, 7.83, 5.92], [6.61, 1.29, 5.91], [8.84, 7.84, 5.92], [2.1, 1.28, 5.94], [3.21, 1.95, 8.24], [9.98, 3.26, 8.18], [7.73, 1.92, 8.2], [5.47, 3.22, 8.27], [5.44, 5.92, 8.24], [12.22, 7.22, 8.24], [9.98, 5.89, 8.13], [7.7, 7.19, 8.19], [8.88, 7.94, 10.48], [15.42, 9.02, 10.5], [6.56, 3.88, 10.48], [4.32, 5.4, 10.49], [11.08, 3.96, 10.48], [8.84, 5.26, 10.22], [7.49, 0.78, 11.04]], "top_of_the_easiest_route_A": [[2.15, 1.26, 22.36], [6.65, 1.26, 22.34], [4.37, 5.17, 22.34], [8.89, 5.18, 22.28], [10.4, 6.06, 18.76], [7.42, 0.82, 18.83], [8.9, 3.42, 18.77], [4.37, 6.05, 18.83], [1.39, 0.82, 18.82], [2.88, 3.44, 18.83], [7.36, 6.06, 18.77], [4.41, 0.82, 18.83], [5.9, 3.44, 18.82], [8.89, 5.18, 19.73], [10.36, 7.77, 19.97], [7.42, 2.59, 19.98], [11.87, 5.18, 19.97], [13.38, 7.79, 20.06], [10.4, 2.57, 19.94], [5.91, 5.18, 19.98], [7.37, 7.78, 19.94], [4.42, 2.57, 20.03], [4.37, 2.55, 22.5], [11.16, 3.83, 22.22], [8.94, 2.5, 22.19], [6.61, 3.85, 22.22], [6.58, 6.55, 22.19], [13.4, 7.81, 22.52], [11.2, 6.52, 22.19], [8.84, 7.82, 22.22], [6.64, 6.49, 1.33], [11.13, 6.48, 1.37], [4.42, 2.57, 1.37], [8.92, 2.57, 1.34], [7.77, 4.53, 3.61], [3.27, 4.53, 3.61], [5.56, 0.6, 3.62], [1.04, 0.59, 3.62], [8.95, 2.57, 5.84], [4.4, 2.55, 5.83], [11.16, 6.49, 5.87], [6.63, 6.49, 5.88], [1.13, 0.58, 8.18], [5.51, 0.51, 8.18], [3.21, 4.54, 8.18], [7.8, 4.59, 8.16], [6.64, 6.53, 10.41], [11.16, 6.47, 10.4], [4.43, 2.54, 10.44], [8.94, 2.54, 10.4], [4.41, 2.58, 12.98], [5.87, 5.18, 12.75], [7.37, 7.83, 12.74], [7.39, 2.57, 12.75], [8.87, 5.18, 12.71], [10.37, 7.82, 12.8], [10.43, 2.55, 12.73], [11.92, 5.17, 12.78], [13.36, 7.79, 12.68], [5.93, 1.69, 13.97], [7.38, 4.31, 13.91], [8.87, 6.94, 13.9], [8.91, 1.69, 13.9], [10.4, 4.3, 13.89], [11.89, 6.93, 13.91], [2.89, 1.69, 13.95], [4.39, 4.33, 13.96], [5.86, 6.93, 13.9], [4.4, 0.8, 15.15], [5.91, 3.45, 15.16], [7.38, 6.06, 15.07], [7.41, 0.82, 15.13], [8.9, 3.44, 15.07], [10.38, 6.05, 15.08], [1.4, 0.83, 15.1], [2.86, 3.44, 15.15], [4.36, 6.05, 15.12], [10.39, 7.8, 16.36], [7.41, 2.55, 16.36], [8.89, 5.18, 16.32], [13.39, 7.8, 16.36], [10.41, 2.55, 16.36], [11.91, 5.2, 16.36], [7.35, 7.8, 16.36], [4.4, 2.57, 16.4], [5.87, 5.2, 16.36], [8.88, 6.94, 17.57], [5.9, 1.69, 17.66], [7.37, 4.3, 17.57], [11.88, 6.92, 17.61], [8.92, 1.7, 17.6], [10.42, 4.3, 17.57], [5.87, 6.93, 17.6], [2.9, 1.7, 17.64], [4.38, 4.3, 17.66], [8.88, 7.8, 1.35], [2.14, 1.25, 1.4], [13.41, 7.81, 1.41], [6.67, 1.26, 1.34], [6.66, 3.88, 1.3], [4.39, 5.18, 1.35], [11.16, 3.87, 1.35], [8.89, 5.18, 1.3], [10.03, 5.83, 3.63], [7.75, 7.13, 3.62], [5.52, 5.83, 3.64], [12.27, 7.14, 3.65], [7.8, 1.92, 3.63], [5.54, 3.22, 3.63], [3.3, 1.92, 3.65], [10.03, 3.21, 3.64], [11.18, 3.87, 5.91], [8.89, 5.17, 5.88], [6.65, 3.84, 5.98], [4.41, 5.13, 5.94], [13.4, 7.84, 5.93], [6.68, 1.28, 6.0], [8.9, 7.8, 5.89], [2.16, 1.25, 5.9], [3.4, 1.99, 8.08], [9.99, 3.15, 8.13], [6.7, 2.52, 8.56], [5.52, 5.76, 8.18], [12.25, 7.19, 8.09], [10.07, 5.8, 8.12], [7.74, 7.16, 8.16], [8.96, 7.72, 10.5], [13.33, 7.77, 10.17], [6.75, 1.15, 10.6], [6.68, 3.93, 10.55], [4.38, 5.18, 10.47], [11.16, 3.95, 10.49], [8.94, 5.18, 10.24], [2.13, 1.24, 10.58]]}, "run_times": ["search for forms and paths on the learned potential PET-MAD (134 atoms): 1,692 s on 16 vCPUs (AMD EPYC).", "r²SCAN relaxations of forms, paths and saddles in our DFT code, 61 runs (80 to 134 atoms): 144 to 2,948 s each on 8 vCPUs (AMD EPYC, AMD EPYC 9755, Intel Xeon, Intel Xeon 6975P-C).", "search for forms and paths on the learned potential PET-MAD, 16 runs (80 to 134 atoms): 3 to 1,377 s each on 8 vCPUs (AMD EPYC, Intel Xeon).", "r²SCAN single point, with a search for lower electronic states, in our DFT code, 9 runs (134 to 432 atoms): 37 to 54 s each on one H100.", "PBEsol stresses of the perfect crystal, for its lattice, in our DFT code (3 atoms): 22 s on 16 vCPUs (AMD EPYC).", "PBEsol single point, with a search for lower electronic states, in our DFT code, 4 runs (134 to 432 atoms): 23 to 38 s each on one H100.", "RPBE stresses of the perfect crystal, for its lattice, in our DFT code (3 atoms): 25 s on 16 vCPUs (AMD EPYC).", "RPBE single point, with a search for lower electronic states, in our DFT code, 4 runs (134 to 432 atoms): 24 to 36 s each on one H100.", "r²SCAN single point, with a search for lower electronic states, in our DFT code (135 atoms): 47 s on one H200.", "PBEsol single point, with a search for lower electronic states, in our DFT code (135 atoms): 23 s on one H200.", "RPBE single point, with a search for lower electronic states, in our DFT code (135 atoms): 27 s on one H200.", "r²SCAN single point, with a search for lower electronic states, in our DFT code, 8 runs (80 to 81 atoms): 194 to 666 s each on 8 vCPUs (AMD EPYC, Intel Xeon).", "PBEsol single point, with a search for lower electronic states, in our DFT code, 5 runs (80 to 81 atoms): 75 to 192 s each on 8 vCPUs (AMD EPYC).", "RPBE single point, with a search for lower electronic states, in our DFT code, 5 runs (80 to 81 atoms): 96 to 445 s each on 8 vCPUs (AMD EPYC, Intel Xeon).", "r²SCAN relaxation in our DFT code (80 atoms): 57 s on 8 vCPUs (Intel Xeon).", "r²SCAN relaxation in our DFT code (431 atoms): 17 s on one H100."]}